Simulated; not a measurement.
{"material": "P6₃/mmc Re(0001) on P2/c ZnWO₄(010)", "family": "metals on semiconductors and insulators", "design": {"substrate": "ZnWO4", "film": "Re", "fit": 1}, "method": "One abrupt interface between two stoichiometric slabs in vacuum, at 0 K, with the film strained to the substrate. Indices are on the axes of each space group's standard setting. Each crystal was relaxed beforehand in r²SCAN+rVV10 in VASP. The learned potential PET-MAD ranked its faces and endings, and with D3 chose the arrangement, and but for magnetic metals and some other magnets set the film's thinning and inner displacements and each slab's far face, which DFT holds as they are. r²SCAN+rVV10 in our DFT code (PAW, 480 eV, dipole correction) relaxed up to 6 Å on each side of the interface, and the same atoms of each slab alone, for up to three pairs of endings. The values are those of the pair with the highest work of separation less the cost of its two cuts, which is the potential's less what the bare slabs gain in DFT. Band edges are those of the unstrained bulk crystals in HSE06, plus any spin–orbit shift from r²SCAN in VASP, lined up by the atoms' potentials in each slab's middle, and followed to the interface along any field there.", "check_against_measurements": {"summary": "The barriers were compared with published measurements on 249 pairs, whatever face was measured and with a pair's two barriers related by its measured gap, and were 0.45 eV off for electrons and 0.53 for holes (root mean square), with the largest misses on wide gaps. Their differences between two substrates under one metal beat predicting none, though for electrons only narrowly without the gaps of over 5 eV, but those between two metals on one substrate didn't: they were 0.44 eV off against 0.38, though 70% of those measured at 0.2 eV or more had the right sign. The works were compared with those of 62 pairs, mostly from liquid drops on ceramics or glass and then raised by 28% (the median by which the solid metals' calculated surface energies exceed their liquids' measured surface tensions), and were 0.76 J/m² too high on average, most of all on nitrides, SiC and diamond, and their differences were worse than predicting none (1.04 against 0.54 J/m²). The dipole is unchecked. Where two metals' barriers were calculated to differ by 0.65 eV or more, the measured difference was typically a third of that, so a ranking of metals is the calculation's, and may not hold in real contacts. The 25 electron barriers that were calculated at 0.6 eV or less, with 1.5 eV or more for holes, were 0.5 eV too low on average. About a fifth of the library was added after this comparison: most of its magnets, ordered alloys and semimetals, every crystal of over 24 atoms, and those with Pr, Nd or a noble gas. Eleven electron barriers with those metals, seven of them Cr's, were then 0.77 eV off, or 0.43 without Cr on BN, which was 2.2 eV too low. Three more were stopped unfinished.", "properties": {"electron barrier": {"bar": "missed, with an error in a change of substrate of 0.63 eV, against a bar of 0.40 and 1.31 for predicting no change", "least_change_taken_as_resolved": "0.65 eV"}, "hole barrier": {"bar": "missed, with an error in a change of substrate of 0.80 eV, against a bar of 0.40 and 1.71 for predicting no change", "least_change_taken_as_resolved": "0.8 eV"}}, "failed": {"a barrier's change between two metals on one substrate": "an error of 0.44 eV, against a bar of 0.40 and 0.38 for predicting no change", "work of separation": "an error in a change of 1.04 J/m², against a bar of 0.45 and 0.54 for predicting no change"}}, "known_limit": "Against measurements of liquid metals on crystals with a gap, this method's works of separation did worse than predicting no change. They are those of ideal, clean faces, and can be many times the measured ones, above all on diamond, SiC and nitrides.", "warnings": ["Nothing tests how far the two crystals would react in time, or whether this interface could be grown. Other faces, endings or oxygen contents can give very different values."], "substrate": {"formula": "ZnWO4", "space_group": "P2/c", "lattice_lengths_A": [4.661, 5.689, 4.908], "face": "(010)", "cells_in_the_ending": 1, "outer_planes_before_relaxing": "O₂, Zn at 0.3 Å, W at 1.1 Å, O₂ at 1.6 Å", "on_the_relaxed_bare_face": "each element's outermost atom lies at a depth of 0.0 Å for O, 0.5 Å for Zn and 1.1 Å for W", "hse06_gap_eV": 4.35, "r2scan_rvv10_gap_without_spin_orbit_coupling_eV": 3.26, "spin_orbit_coupling_included": true, "bare_ionisation_energy_eV": 8.18, "bare_electron_affinity_eV": 3.83}, "film": {"formula": "Re", "space_group": "P6_3/mmc", "lattice_lengths_A": [2.751, 2.751, 4.448], "face": "(0001)", "cells_in_the_ending": 1, "outer_planes_before_relaxing": "Re, Re at 2.2 Å", "note": "The lattice lengths are the unstrained crystal's, and the bare levels the strained film's.", "bare_work_function_eV": 4.94}, "fit": "10 cells of Re(0001) on 3 of ZnWO₄(010), with [1-100] along [001], in 68.6 Å² and 204 atoms; the film is strained by +3.1% and +1.5% in the plane and −1.4% along its normal", "values": {"electron_barrier_eV": 0.39, "hole_barrier_eV": 3.95, "work_of_separation_J_per_m2": 1.39, "shortest_distance_across_A": 2.13, "interface_dipole_eV": 0.71}, "standard_errors": {}, "definitions": {"electron_barrier_eV": "The substrate's conduction edge less the Fermi level.", "hole_barrier_eV": "The Fermi level less the substrate's valence edge.", "work_of_separation_J_per_m2": "The energy to part the interface into two relaxed slabs, with the film still strained.", "shortest_distance_across_A": "The shortest distance between an atom of the substrate and one of the film.", "interface_dipole_eV": "How far joining raises the film's levels against the substrate's, from where a common vacuum level puts them."}, "search": ["the learned potential PET-MAD, with D3's dispersion, relaxed 32 placings, and has a work of separation of 1.69 J/m² for this one", "ZnWO₄ ends, before relaxing and in one cell of its face, in O₂, Zn at 0.3 Å, W at 1.1 Å, O₂ at 1.6 Å", "Re ends, before relaxing and in one cell of its face, in Re, Re at 2.2 Å"], "other_endings": [], "bonding": "shortest distance across 2.13 Å (Re–O, the film's atom first); contacts within 1.17 times their covalent radii and 0.7 Å of both atoms' shortest: Re–O 8.7 per nm² at 2.13–2.48 Å, Re–Zn 8.7 per nm² at 2.67–3.05 Å", "structure": {"cell_A": [[0.041, 4.908, 0.0], [-13.983, 0.0, 0.0], [0.0, 0.0, 48.0]], "symbols": "O O Zn W O O O O W Zn O O O O Zn W O O O O W Zn O O O O Zn W O O O O W Zn O O O O Zn W O O O O W Zn O O O O Zn W O O O O W Zn O O O O Zn W O O O O W Zn O O O O Zn W O O O O W Zn O O O O Zn W O O O O W Zn O O O O Zn W O O O O W Zn O O O O Zn W O O O O W Zn O O O O Zn W O O O O W Zn O O O O Zn W O O O O W Zn O O Re Re Re Re Re Re Re Re Re Re Re Re Re Re Re Re Re Re Re Re Re Re Re Re Re Re Re Re Re Re Re Re Re Re Re Re Re Re Re Re Re Re Re Re Re Re Re Re Re Re Re Re Re Re Re Re Re Re Re Re", "substrate_atoms": 144, "positions_from_the_learned_potential_A": [[-8.09, 4.59, 6.89], [-5.84, 2.78, 6.89], [-9.32, 1.24, 7.43], [-6.97, 3.69, 7.94], [-8.01, 2.19, 8.46], [-5.96, 0.28, 8.46], [-5.96, 2.75, 9.64], [-7.97, 4.62, 9.64], [-6.98, 1.23, 10.11], [-4.63, 3.68, 10.86], [-5.79, 0.47, 11.21], [-8.18, 1.98, 11.21], [-8.15, 4.43, 12.59], [-5.77, 2.93, 12.59], [-9.31, 1.23, 12.9], [-6.96, 3.68, 13.7], [-7.99, 2.14, 14.14], [-5.97, 0.32, 14.14], [-5.95, 2.77, 15.34], [-7.97, 4.59, 15.34], [-6.98, 1.23, 15.78], [-4.63, 3.68, 16.57], [-5.79, 0.48, 16.89], [-8.17, 1.98, 16.89], [-8.15, 4.43, 18.27], [-5.77, 2.93, 18.27], [-9.31, 1.23, 18.59], [-6.96, 3.68, 19.38], [-7.99, 2.14, 19.82], [-5.97, 0.32, 19.82], [-5.95, 2.77, 21.02], [-7.97, 4.59, 21.02], [-6.98, 1.23, 21.46], [-4.63, 3.68, 22.26], [-5.79, 0.48, 22.58], [-8.17, 1.98, 22.58], [-8.13, 4.46, 24.06], [-5.77, 2.96, 24.0], [-9.3, 1.23, 24.22], [-6.91, 3.72, 25.13], [-7.96, 2.16, 25.56], [-5.95, 0.36, 25.59], [-5.9, 2.82, 26.77], [-7.93, 4.6, 26.83], [-7.01, 1.29, 27.14], [-4.55, 3.6, 28.02], [-5.91, 0.83, 28.61], [-8.2, 2.07, 28.26], [-3.43, 4.59, 6.89], [-1.18, 2.78, 6.89], [-4.66, 1.24, 7.43], [-2.31, 3.69, 7.94], [-3.35, 2.19, 8.46], [-1.3, 0.28, 8.46], [-1.3, 2.75, 9.64], [-3.31, 4.62, 9.64], [-2.32, 1.23, 10.11], [0.03, 3.68, 10.86], [-1.13, 0.47, 11.21], [-3.51, 1.98, 11.21], [-3.49, 4.43, 12.59], [-1.11, 2.93, 12.59], [-4.65, 1.23, 12.9], [-2.3, 3.68, 13.7], [-3.33, 2.14, 14.14], [-1.31, 0.32, 14.14], [-1.29, 2.77, 15.34], [-3.31, 4.59, 15.34], [-2.32, 1.23, 15.78], [0.03, 3.68, 16.57], [-1.13, 0.48, 16.89], [-3.51, 1.98, 16.89], [-3.49, 4.43, 18.27], [-1.11, 2.93, 18.27], [-4.65, 1.23, 18.59], [-2.3, 3.68, 19.38], [-3.33, 2.14, 19.82], [-1.31, 0.32, 19.82], [-1.29, 2.77, 21.02], [-3.31, 4.59, 21.02], [-2.32, 1.23, 21.46], [0.03, 3.68, 22.26], [-1.13, 0.48, 22.58], [-3.51, 1.98, 22.58], [-3.49, 4.43, 23.94], [-1.12, 2.92, 23.93], [-4.67, 1.22, 24.19], [-2.3, 3.66, 25.03], [-3.35, 2.12, 25.46], [-1.28, 0.29, 25.46], [-1.23, 2.74, 26.63], [-3.37, 4.57, 26.66], [-2.31, 1.19, 26.97], [-0.03, 3.71, 27.94], [-1.35, 0.34, 28.26], [-3.24, 2.05, 28.27], [-12.75, 4.59, 6.89], [-10.5, 2.78, 6.89], [0.0, 1.24, 7.43], [-11.63, 3.69, 7.94], [-12.67, 2.19, 8.46], [-10.62, 0.28, 8.46], [-10.62, 2.75, 9.64], [-12.63, 4.62, 9.64], [-11.64, 1.23, 10.11], [-9.29, 3.68, 10.86], [-10.45, 0.47, 11.21], [-12.84, 1.98, 11.21], [-12.81, 4.43, 12.59], [-10.43, 2.93, 12.59], [-13.97, 1.23, 12.9], [-11.62, 3.68, 13.7], [-12.65, 2.14, 14.14], [-10.64, 0.32, 14.14], [-10.62, 2.77, 15.34], [-12.63, 4.59, 15.34], [-11.64, 1.23, 15.78], [-9.29, 3.68, 16.57], [-10.45, 0.48, 16.89], [-12.83, 1.98, 16.89], [-12.81, 4.43, 18.27], [-10.43, 2.93, 18.27], [-13.97, 1.23, 18.59], [-11.62, 3.68, 19.38], [-12.65, 2.14, 19.82], [-10.64, 0.32, 19.82], [-10.62, 2.77, 21.02], [-12.63, 4.59, 21.02], [-11.64, 1.23, 21.46], [-9.29, 3.68, 22.26], [-10.45, 0.48, 22.58], [-12.83, 1.98, 22.58], [-12.81, 4.42, 23.99], [-10.42, 2.93, 24.02], [-13.96, 1.23, 24.18], [-11.63, 3.67, 25.1], [-12.67, 2.12, 25.54], [-10.65, 0.32, 25.54], [-10.65, 2.79, 26.77], [-12.68, 4.56, 26.75], [-11.67, 1.21, 27.11], [-9.34, 3.71, 27.93], [-10.5, 0.46, 28.28], [-12.8, 1.83, 28.43], [-9.95, 3.29, 41.11], [-11.35, 2.46, 39.05], [-9.95, 3.28, 36.81], [-11.35, 2.47, 34.66], [-9.94, 3.3, 32.41], [-11.38, 2.46, 30.4], [-12.75, 3.29, 41.11], [-0.16, 2.46, 39.05], [-12.75, 3.28, 36.81], [-0.17, 2.46, 34.67], [-12.76, 3.27, 32.43], [-0.03, 2.42, 30.3], [-11.37, 0.83, 41.11], [-12.77, 0.01, 39.05], [-11.37, 0.83, 36.81], [-12.78, 0.01, 34.66], [-11.35, 0.83, 32.45], [-12.77, 0.04, 30.41], [-1.56, 3.29, 41.11], [-2.96, 2.46, 39.05], [-1.56, 3.28, 36.81], [-2.96, 2.46, 34.64], [-1.56, 3.27, 32.38], [-2.98, 2.43, 30.3], [-0.18, 0.83, 41.11], [-1.58, 0.01, 39.05], [-0.18, 0.83, 36.81], [-1.55, 4.91, 34.64], [-0.21, 0.82, 32.42], [-1.56, 0.01, 30.31], [-4.36, 3.29, 41.11], [-5.76, 2.46, 39.05], [-4.36, 3.28, 36.81], [-5.75, 2.47, 34.65], [-4.34, 3.29, 32.36], [-5.78, 2.45, 30.34], [-2.98, 0.83, 41.11], [-4.38, 0.01, 39.05], [-2.98, 0.83, 36.81], [-4.37, 0.0, 34.65], [-2.97, 0.83, 32.36], [-4.46, 0.05, 30.32], [-7.15, 3.29, 41.11], [-8.55, 2.46, 39.05], [-7.15, 3.28, 36.81], [-8.55, 2.46, 34.66], [-7.17, 3.28, 32.4], [-8.52, 2.45, 30.3], [-5.78, 0.83, 41.11], [-7.17, 0.01, 39.05], [-5.77, 0.83, 36.81], [-7.18, 0.0, 34.65], [-5.78, 0.83, 32.47], [-7.17, 0.01, 30.37], [-8.57, 0.83, 41.11], [-9.97, 0.01, 39.05], [-8.57, 0.83, 36.81], [-9.97, 0.01, 34.66], [-8.58, 0.84, 32.39], [-10.02, 0.05, 30.3]], "relaxed_positions_A": [[-8.09, 4.59, 6.89], [-5.84, 2.78, 6.89], [-9.32, 1.24, 7.43], [-6.97, 3.69, 7.94], [-8.01, 2.19, 8.46], [-5.96, 0.28, 8.46], [-5.96, 2.75, 9.64], [-7.97, 4.62, 9.64], [-6.98, 1.23, 10.11], [-4.63, 3.68, 10.86], [-5.79, 0.47, 11.21], [-8.18, 1.98, 11.21], [-8.15, 4.43, 12.59], [-5.77, 2.93, 12.59], [-9.31, 1.23, 12.9], [-6.96, 3.68, 13.7], [-7.99, 2.14, 14.14], [-5.97, 0.32, 14.14], [-5.95, 2.77, 15.34], [-7.97, 4.59, 15.34], [-6.98, 1.23, 15.78], [-4.63, 3.68, 16.57], [-5.79, 0.48, 16.89], [-8.17, 1.98, 16.89], [-8.15, 4.43, 18.27], [-5.77, 2.93, 18.27], [-9.31, 1.23, 18.59], [-6.96, 3.68, 19.38], [-7.99, 2.14, 19.82], [-5.97, 0.32, 19.82], [-5.95, 2.77, 21.02], [-7.97, 4.59, 21.02], [-6.98, 1.23, 21.46], [-4.63, 3.68, 22.26], [-5.79, 0.48, 22.58], [-8.17, 1.98, 22.58], [-8.15, 4.44, 24.01], [-5.78, 2.94, 23.97], [-9.31, 1.22, 24.31], [-6.94, 3.69, 25.1], [-7.98, 2.15, 25.53], [-5.96, 0.32, 25.53], [-5.91, 2.81, 26.73], [-7.96, 4.59, 26.76], [-6.98, 1.24, 27.13], [-4.58, 3.65, 28.0], [-5.8, 0.61, 28.37], [-8.13, 2.04, 28.27], [-3.43, 4.59, 6.89], [-1.18, 2.78, 6.89], [-4.66, 1.24, 7.43], [-2.31, 3.69, 7.94], [-3.35, 2.19, 8.46], [-1.3, 0.28, 8.46], [-1.3, 2.75, 9.64], [-3.31, 4.62, 9.64], [-2.32, 1.23, 10.11], [0.03, 3.68, 10.86], [-1.13, 0.47, 11.21], [-3.51, 1.98, 11.21], [-3.49, 4.43, 12.59], [-1.11, 2.93, 12.59], [-4.65, 1.23, 12.9], [-2.3, 3.68, 13.7], [-3.33, 2.14, 14.14], [-1.31, 0.32, 14.14], [-1.29, 2.77, 15.34], [-3.31, 4.59, 15.34], [-2.32, 1.23, 15.78], [0.03, 3.68, 16.57], [-1.13, 0.48, 16.89], [-3.51, 1.98, 16.89], [-3.49, 4.43, 18.27], [-1.11, 2.93, 18.27], [-4.65, 1.23, 18.59], [-2.3, 3.68, 19.38], [-3.33, 2.14, 19.82], [-1.31, 0.32, 19.82], [-1.29, 2.77, 21.02], [-3.31, 4.59, 21.02], [-2.32, 1.23, 21.46], [0.03, 3.68, 22.26], [-1.13, 0.48, 22.58], [-3.51, 1.98, 22.58], [-3.48, 4.44, 23.92], [-1.12, 2.92, 23.92], [-4.67, 1.22, 24.25], [-2.3, 3.68, 25.03], [-3.35, 2.15, 25.45], [-1.29, 0.3, 25.46], [-1.24, 2.77, 26.63], [-3.36, 4.58, 26.64], [-2.32, 1.23, 27.0], [-0.05, 3.72, 28.0], [-1.33, 0.41, 28.26], [-3.33, 2.04, 28.25], [-12.75, 4.59, 6.89], [-10.5, 2.78, 6.89], [0.0, 1.24, 7.43], [-11.63, 3.69, 7.94], [-12.67, 2.19, 8.46], [-10.62, 0.28, 8.46], [-10.62, 2.75, 9.64], [-12.63, 4.62, 9.64], [-11.64, 1.23, 10.11], [-9.29, 3.68, 10.86], [-10.45, 0.47, 11.21], [-12.84, 1.98, 11.21], [-12.81, 4.43, 12.59], [-10.43, 2.93, 12.59], [-13.97, 1.23, 12.9], [-11.62, 3.68, 13.7], [-12.65, 2.14, 14.14], [-10.64, 0.32, 14.14], [-10.62, 2.77, 15.34], [-12.63, 4.59, 15.34], [-11.64, 1.23, 15.78], [-9.29, 3.68, 16.57], [-10.45, 0.48, 16.89], [-12.83, 1.98, 16.89], [-12.81, 4.43, 18.27], [-10.43, 2.93, 18.27], [-13.97, 1.23, 18.59], [-11.62, 3.68, 19.38], [-12.65, 2.14, 19.82], [-10.64, 0.32, 19.82], [-10.62, 2.77, 21.02], [-12.63, 4.59, 21.02], [-11.64, 1.23, 21.46], [-9.29, 3.68, 22.26], [-10.45, 0.48, 22.58], [-12.83, 1.98, 22.58], [-12.81, 4.42, 23.98], [-10.44, 2.9, 24.01], [-13.95, 1.23, 24.26], [-11.65, 3.65, 25.11], [-12.68, 2.12, 25.56], [-10.65, 0.29, 25.54], [-10.64, 2.77, 26.77], [-12.67, 4.54, 26.76], [-11.64, 1.18, 27.15], [-9.31, 3.66, 27.99], [-10.44, 0.45, 28.28], [-12.77, 1.77, 28.46], [-9.95, 3.35, 41.16], [-11.35, 2.53, 39.1], [-9.95, 3.35, 36.86], [-11.34, 2.52, 34.74], [-9.93, 3.32, 32.44], [-11.36, 2.49, 30.45], [-12.75, 3.35, 41.16], [-0.16, 2.53, 39.1], [-12.74, 3.35, 36.86], [-0.16, 2.53, 34.74], [-12.75, 3.31, 32.46], [-0.07, 2.45, 30.36], [-11.37, 0.9, 41.16], [-12.77, 0.07, 39.1], [-11.37, 0.9, 36.86], [-12.76, 0.07, 34.74], [-11.34, 0.86, 32.48], [-12.76, 0.08, 30.45], [-1.56, 3.35, 41.16], [-2.96, 2.53, 39.1], [-1.56, 3.35, 36.86], [-2.95, 2.51, 34.73], [-1.55, 3.3, 32.42], [-2.98, 2.46, 30.35], [-0.18, 0.9, 41.16], [-1.58, 0.07, 39.1], [-0.18, 0.9, 36.86], [-1.54, 4.97, 34.74], [-0.19, 0.85, 32.46], [-1.56, 0.04, 30.35], [-4.36, 3.35, 41.16], [-5.76, 2.53, 39.1], [-4.35, 3.35, 36.86], [-5.74, 2.53, 34.74], [-4.33, 3.33, 32.43], [-5.78, 2.49, 30.45], [-2.98, 0.9, 41.16], [-4.38, 0.07, 39.1], [-2.98, 0.9, 36.86], [-4.36, 0.06, 34.75], [-2.95, 0.86, 32.42], [-4.43, 0.1, 30.37], [-7.15, 3.35, 41.16], [-8.55, 2.53, 39.1], [-7.15, 3.35, 36.86], [-8.54, 2.51, 34.75], [-7.16, 3.32, 32.47], [-8.49, 2.45, 30.36], [-5.78, 0.9, 41.16], [-7.17, 0.07, 39.1], [-5.77, 0.9, 36.86], [-7.17, 0.07, 34.75], [-5.76, 0.86, 32.49], [-7.15, 0.04, 30.44], [-8.57, 0.9, 41.16], [-9.97, 0.07, 39.1], [-8.57, 0.9, 36.86], [-9.96, 0.05, 34.75], [-8.58, 0.87, 32.45], [-10.01, 0.07, 30.34]], "largest_force_eV_per_A": 0.05}, "run_times": ["structure search with the learned potential PET-MAD and D3 (204 atoms): 398 s on 16 vCPUs (AMD EPYC).", "r²SCAN+rVV10 potentials and edges of a bulk crystal in our DFT code (12 atoms): 11 s on 16 vCPUs (Intel Xeon).", "HSE06 band edges of a bulk crystal in our DFT code (12 atoms): 9 s on 16 vCPUs (AMD EPYC).", "r²SCAN+rVV10 relaxation of a slab in our DFT code, 3 runs (60 to 204 atoms): 34 to 1,252 s each on 16 vCPUs (AMD EPYC).", "r²SCAN+rVV10 single point of a slab in our DFT code (204 atoms): 236 s on 60 vCPUs (Intel Xeon).", "r²SCAN+rVV10 single point of a slab in our DFT code, 2 runs (60 to 144 atoms): 24 to 344 s each on 16 vCPUs (AMD EPYC, Intel Xeon)."]}